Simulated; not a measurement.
{"series": "On the (110) face of a rutile difluoride, a metal atom takes 1 NH₃", "what_changes": "the compound", "about": "These values are gathered from the members' own records, and the series may have further members that aren't given here. A pair of members is compared in the methods that have both. The methods disagree on it if two put it in opposite orders, each by more than any stated margin, and it's otherwise too close to tell if one is within that margin. Signs are counted likewise. A percentage is null where the mean size is within the margin. Agreement between methods doesn't show that they're right.", "quantities": [{"quantity": "the energy to take up the last ligand, in eV", "methods_and_checks": ["A model of a step in thermal atomic layer etching. Materials and reagents are varied systematically, so this pair needn't be a known or workable etch. Each value is the energy of its equation's right side less the left, so a large positive one is a very unfavourable step. What isn't in square brackets is a gas. Each gas is the one written molecule, though some would condense or form dimers, as those of Al and Ga do strongly. Plane-wave PAW DFT, with no zero-point terms. Learned potentials proposed the structures, r²SCAN+rVV10 converged them, and any other method is a single point on those. RPBE has no dispersion term, so can put a state that dispersion binds, as it does a large adsorbed molecule, far too high. This sort of step hasn't been checked against measurements on surfaces. With two or more ligands on the atom, one search alone can miss a far lower form. "], "members": [{"member": "MgF₂", "note": "[surface] + NH₃ → [Mg with 1 NH₃].", "r²SCAN+rVV10": -1.41, "HSE06-D3(BJ)": -1.37, "rev-vdW-DF2": -1.29, "RPBE": -0.89, "ωB97M-V": -1.37}, {"member": "NiF₂", "note": "[surface] + NH₃ → [Ni with 1 NH₃].", "r²SCAN+rVV10": -1.85, "HSE06-D3(BJ)": -1.7, "rev-vdW-DF2": -1.73, "RPBE": -1.2, "ωB97M-V": -1.75}, {"member": "ZnF₂", "note": "[surface] + NH₃ → [Zn with 1 NH₃].", "r²SCAN+rVV10": -1.64, "HSE06-D3(BJ)": -1.52, "rev-vdW-DF2": -1.49, "RPBE": -0.96, "ωB97M-V": -1.55}], "agreement": {"margin": 0.03, "all methods but RPBE": {"on_each_member's_sign": {"agree": 3, "disagree": 0}, "on_each_pair's_order": {"agree": 3, "disagree": 0}}, "all methods": {"on_each_member's_sign": {"agree": 3, "disagree": 0}, "on_each_pair's_order": {"agree": 3, "disagree": 0}}, "HSE06-D3(BJ) against r²SCAN+rVV10": {"on_each_member's_sign": {"agree": 3, "disagree": 0}, "on_each_pair's_order": {"agree": 3, "disagree": 0}, "mean_difference": 0.103, "mean_absolute_difference_as_percent_of_the_mean_size": 6.3, "mean_absolute_difference_in_changes_between_members_as_percent_of_their_mean_size": 25.0}, "rev-vdW-DF2 against r²SCAN+rVV10": {"on_each_member's_sign": {"agree": 3, "disagree": 0}, "on_each_pair's_order": {"agree": 3, "disagree": 0}, "mean_difference": 0.13, "mean_absolute_difference_as_percent_of_the_mean_size": 8.0, "mean_absolute_difference_in_changes_between_members_as_percent_of_their_mean_size": 6.8}, "ωB97M-V against r²SCAN+rVV10": {"on_each_member's_sign": {"agree": 3, "disagree": 0}, "on_each_pair's_order": {"agree": 3, "disagree": 0}, "mean_difference": 0.0767, "mean_absolute_difference_as_percent_of_the_mean_size": 4.7, "mean_absolute_difference_in_changes_between_members_as_percent_of_their_mean_size": 13.6}, "RPBE against r²SCAN+rVV10": {"on_each_member's_sign": {"agree": 3, "disagree": 0}, "on_each_pair's_order": {"agree": 3, "disagree": 0}, "mean_difference": 0.617, "mean_absolute_difference_as_percent_of_the_mean_size": 37.8, "mean_absolute_difference_in_changes_between_members_as_percent_of_their_mean_size": 36.4}}}, {"quantity": "the energy for the atom to leave with its ligands, in eV", "methods_and_checks": ["A model of a step in thermal atomic layer etching. Materials and reagents are varied systematically, so this pair needn't be a known or workable etch. Each value is the energy of its equation's right side less the left, so a large positive one is a very unfavourable step. What isn't in square brackets is a gas. Each gas is the one written molecule, though some would condense or form dimers, as those of Al and Ga do strongly. Plane-wave PAW DFT, with no zero-point terms. Learned potentials proposed the structures, r²SCAN+rVV10 converged them, and any other method is a single point on those. RPBE has no dispersion term, so can put a state that dispersion binds, as it does a large adsorbed molecule, far too high. This sort of step hasn't been checked against measurements on surfaces. With two or more ligands on the atom, one search alone can miss a far lower form. "], "members": [{"member": "MgF₂", "note": "[Mg with 1 NH₃] → [vacancy] + MgF₂(NH₃). In r²SCAN+rVV10 the vacancy can heal by 1.0 eV.", "r²SCAN+rVV10": 6.34, "HSE06-D3(BJ)": 6.07, "rev-vdW-DF2": 5.54, "RPBE": 4.23, "ωB97M-V": 6.1}, {"member": "NiF₂", "note": "[Ni with 1 NH₃] → [vacancy] + NiF₂(NH₃). In r²SCAN+rVV10 the vacancy can heal by 0.9 eV. HSE06-D3(BJ) is less sure here.", "r²SCAN+rVV10": 6.04, "HSE06-D3(BJ)": 5.49, "rev-vdW-DF2": 4.65, "RPBE": 2.97, "ωB97M-V": 5.96}, {"member": "ZnF₂", "note": "[Zn with 1 NH₃] → [vacancy] + ZnF₂(NH₃). In r²SCAN+rVV10 the vacancy can heal by 0.7 eV.", "r²SCAN+rVV10": 4.69, "HSE06-D3(BJ)": 4.18, "rev-vdW-DF2": 3.74, "RPBE": 2.13, "ωB97M-V": 4.47}], "agreement": {"margin": 0.03, "all methods but RPBE": {"on_each_member's_sign": {"agree": 3, "disagree": 0}, "on_each_pair's_order": {"agree": 3, "disagree": 0}}, "all methods": {"on_each_member's_sign": {"agree": 3, "disagree": 0}, "on_each_pair's_order": {"agree": 3, "disagree": 0}}, "HSE06-D3(BJ) against r²SCAN+rVV10": {"on_each_member's_sign": {"agree": 3, "disagree": 0}, "on_each_pair's_order": {"agree": 3, "disagree": 0}, "mean_difference": -0.443, "mean_absolute_difference_as_percent_of_the_mean_size": 7.8, "mean_absolute_difference_in_changes_between_members_as_percent_of_their_mean_size": 17.0}, "rev-vdW-DF2 against r²SCAN+rVV10": {"on_each_member's_sign": {"agree": 3, "disagree": 0}, "on_each_pair's_order": {"agree": 3, "disagree": 0}, "mean_difference": -1.05, "mean_absolute_difference_as_percent_of_the_mean_size": 18.4, "mean_absolute_difference_in_changes_between_members_as_percent_of_their_mean_size": 35.8}, "ωB97M-V against r²SCAN+rVV10": {"on_each_member's_sign": {"agree": 3, "disagree": 0}, "on_each_pair's_order": {"agree": 3, "disagree": 0}, "mean_difference": -0.18, "mean_absolute_difference_as_percent_of_the_mean_size": 3.2, "mean_absolute_difference_in_changes_between_members_as_percent_of_their_mean_size": 9.7}, "RPBE against r²SCAN+rVV10": {"on_each_member's_sign": {"agree": 3, "disagree": 0}, "on_each_pair's_order": {"agree": 3, "disagree": 0}, "mean_difference": -2.58, "mean_absolute_difference_as_percent_of_the_mean_size": 45.3, "mean_absolute_difference_in_changes_between_members_as_percent_of_their_mean_size": 58.2}}}, {"quantity": "the energy of the whole removal from this site, in eV", "methods_and_checks": ["A model of a step in thermal atomic layer etching. Materials and reagents are varied systematically, so this pair needn't be a known or workable etch. Each value is the energy of its equation's right side less the left, so a large positive one is a very unfavourable step. What isn't in square brackets is a gas. Each gas is the one written molecule, though some would condense or form dimers, as those of Al and Ga do strongly. Plane-wave PAW DFT, with no zero-point terms. Learned potentials proposed the structures, r²SCAN+rVV10 converged them, and any other method is a single point on those. RPBE has no dispersion term, so can put a state that dispersion binds, as it does a large adsorbed molecule, far too high. This sort of step hasn't been checked against measurements on surfaces. With two or more ligands on the atom, one search alone can miss a far lower form. "], "members": [{"member": "MgF₂", "note": "[surface] + NH₃ → [vacancy] + MgF₂(NH₃). In r²SCAN+rVV10 the vacancy can heal by 1.0 eV.", "r²SCAN+rVV10": 4.93, "HSE06-D3(BJ)": 4.7, "rev-vdW-DF2": 4.25, "RPBE": 3.33, "ωB97M-V": 4.73}, {"member": "NiF₂", "note": "[surface] + NH₃ → [vacancy] + NiF₂(NH₃). In r²SCAN+rVV10 the vacancy can heal by 0.9 eV. HSE06-D3(BJ) is less sure here.", "r²SCAN+rVV10": 4.19, "HSE06-D3(BJ)": 3.79, "rev-vdW-DF2": 2.93, "RPBE": 1.77, "ωB97M-V": 4.21}, {"member": "ZnF₂", "note": "[surface] + NH₃ → [vacancy] + ZnF₂(NH₃). In r²SCAN+rVV10 the vacancy can heal by 0.7 eV.", "r²SCAN+rVV10": 3.04, "HSE06-D3(BJ)": 2.66, "rev-vdW-DF2": 2.25, "RPBE": 1.16, "ωB97M-V": 2.92}], "agreement": {"margin": 0.03, "all methods but RPBE": {"on_each_member's_sign": {"agree": 3, "disagree": 0}, "on_each_pair's_order": {"agree": 3, "disagree": 0}}, "all methods": {"on_each_member's_sign": {"agree": 3, "disagree": 0}, "on_each_pair's_order": {"agree": 3, "disagree": 0}}, "HSE06-D3(BJ) against r²SCAN+rVV10": {"on_each_member's_sign": {"agree": 3, "disagree": 0}, "on_each_pair's_order": {"agree": 3, "disagree": 0}, "mean_difference": -0.337, "mean_absolute_difference_as_percent_of_the_mean_size": 8.3, "mean_absolute_difference_in_changes_between_members_as_percent_of_their_mean_size": 9.0}, "rev-vdW-DF2 against r²SCAN+rVV10": {"on_each_member's_sign": {"agree": 3, "disagree": 0}, "on_each_pair's_order": {"agree": 3, "disagree": 0}, "mean_difference": -0.91, "mean_absolute_difference_as_percent_of_the_mean_size": 22.5, "mean_absolute_difference_in_changes_between_members_as_percent_of_their_mean_size": 30.7}, "ωB97M-V against r²SCAN+rVV10": {"on_each_member's_sign": {"agree": 3, "disagree": 0}, "on_each_pair's_order": {"agree": 3, "disagree": 0}, "mean_difference": -0.1, "mean_absolute_difference_as_percent_of_the_mean_size": 2.8, "mean_absolute_difference_in_changes_between_members_as_percent_of_their_mean_size": 11.6}, "RPBE against r²SCAN+rVV10": {"on_each_member's_sign": {"agree": 3, "disagree": 0}, "on_each_pair's_order": {"agree": 3, "disagree": 0}, "mean_difference": -1.97, "mean_absolute_difference_as_percent_of_the_mean_size": 48.5, "mean_absolute_difference_in_changes_between_members_as_percent_of_their_mean_size": 43.4}}}, {"quantity": "the energy of the whole removal from the bulk crystal, in eV", "methods_and_checks": ["A model of a step in thermal atomic layer etching. Materials and reagents are varied systematically, so this pair needn't be a known or workable etch. Each value is the energy of its equation's right side less the left, so a large positive one is a very unfavourable step. What isn't in square brackets is a gas. Each gas is the one written molecule, though some would condense or form dimers, as those of Al and Ga do strongly. Plane-wave PAW DFT, with no zero-point terms. Learned potentials proposed the structures, r²SCAN+rVV10 converged them, and any other method is a single point on those. RPBE has no dispersion term, so can put a state that dispersion binds, as it does a large adsorbed molecule, far too high. This sort of step hasn't been checked against measurements on surfaces. With two or more ligands on the atom, one search alone can miss a far lower form. "], "members": [{"member": "MgF₂", "note": "[Mg's share of the crystal] + NH₃ → MgF₂(NH₃).", "r²SCAN+rVV10": 3.09, "HSE06-D3(BJ)": 2.99, "rev-vdW-DF2": 2.65, "RPBE": 2.0, "ωB97M-V": 2.95}, {"member": "NiF₂", "note": "[Ni's share of the crystal] + NH₃ → NiF₂(NH₃).", "r²SCAN+rVV10": 2.23, "HSE06-D3(BJ)": 1.98, "rev-vdW-DF2": 1.41, "RPBE": 0.68, "ωB97M-V": 2.22}, {"member": "ZnF₂", "note": "[Zn's share of the crystal] + NH₃ → ZnF₂(NH₃).", "r²SCAN+rVV10": 1.87, "HSE06-D3(BJ)": 1.65, "rev-vdW-DF2": 1.33, "RPBE": 0.61, "ωB97M-V": 1.79}], "agreement": {"margin": 0.03, "all methods but RPBE": {"on_each_member's_sign": {"agree": 3, "disagree": 0}, "on_each_pair's_order": {"agree": 3, "disagree": 0}}, "all methods": {"on_each_member's_sign": {"agree": 3, "disagree": 0}, "on_each_pair's_order": {"agree": 3, "disagree": 0}}, "HSE06-D3(BJ) against r²SCAN+rVV10": {"on_each_member's_sign": {"agree": 3, "disagree": 0}, "on_each_pair's_order": {"agree": 3, "disagree": 0}, "mean_difference": -0.19, "mean_absolute_difference_as_percent_of_the_mean_size": 7.9, "mean_absolute_difference_in_changes_between_members_as_percent_of_their_mean_size": 12.3}, "rev-vdW-DF2 against r²SCAN+rVV10": {"on_each_member's_sign": {"agree": 3, "disagree": 0}, "on_each_pair's_order": {"agree": 3, "disagree": 0}, "mean_difference": -0.6, "mean_absolute_difference_as_percent_of_the_mean_size": 25.0, "mean_absolute_difference_in_changes_between_members_as_percent_of_their_mean_size": 31.1}, "ωB97M-V against r²SCAN+rVV10": {"on_each_member's_sign": {"agree": 3, "disagree": 0}, "on_each_pair's_order": {"agree": 3, "disagree": 0}, "mean_difference": -0.0767, "mean_absolute_difference_as_percent_of_the_mean_size": 3.2, "mean_absolute_difference_in_changes_between_members_as_percent_of_their_mean_size": 10.7}, "RPBE against r²SCAN+rVV10": {"on_each_member's_sign": {"agree": 3, "disagree": 0}, "on_each_pair's_order": {"agree": 3, "disagree": 0}, "mean_difference": -1.3, "mean_absolute_difference_as_percent_of_the_mean_size": 54.2, "mean_absolute_difference_in_changes_between_members_as_percent_of_their_mean_size": 37.7}}}]}